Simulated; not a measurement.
{"formula": "FrRu(SO4)2", "space_group": "C2/m", "property": "Bader charges", "method": {"name": "r²SCAN, with Bader's analysis of the density", "program": "our DFT code", "known_error": "In our tests on over 100 crystals, our DFT code's and VASP's mean charges of an element differed by 0.01 e in the median, and by about 0.3 e at most, in perchlorates, where our DFT code's match a calculation with all the electrons."}, "notes": ["Sites are numbered by element in the order of the structure's list, and are given only where an element's atoms differ by 0.05 e or more.", "A Bader charge is not an oxidation state: in a salt it's usually smaller, and in an alloy it also counts how the atoms share the space.", "Our own script averages the atoms' charges, and gives any maximum of the density on a bond between two like atoms of a non-metal or metalloid to those atoms.", "The values leave out spin–orbit coupling.", "The remaining notes are on the crystal's structure and ground state.", "Nearly all the compounds of Fr from which the hull is built are copies of like elements' compounds, so a missing competing phase is likelier than usual.", "The magnetic orders were compared without spin–orbit coupling, which is strong on Ru, and can change which is lowest.", "r²SCAN can choose the wrong magnetic order, or give one to a crystal that really has none."], "caution": "The crystal's structure or ground state is in some doubt; see the notes after the results.", "values": {"mean_charges_e": {"Fr": 0.95, "Ru": 1.73, "S": 4.06, "O": -1.35}, "charges_of_unlike_sites_e": {"O1": -1.35, "O2": -1.42, "O3": -1.31}, "mean_basin_volumes_Å3": {"Fr": 40.7, "Ru": 12.0, "S": 3.6, "O": 15.0}}, "structure": {"cell": {"a": 8.191, "b": 5.226, "c": 8.845, "beta": 96.39}, "sites": [["Fr", "2a", 0, 0, 0], ["Ru", "2c", 0, 0, 0.5], ["S", "4i", 0.3802, 0, 0.6738], ["O", "4i", 0.2535, 0, 0.5427], ["O", "4i", 0.3208, 0, 0.8221], ["O", "8j", 0.0098, 0.2699, 0.3359]], "relaxed_in": "r²SCAN", "starting_structure": "a guess, made by putting other elements into another crystal's structure, with its cell estimated from like compounds, by learned potentials and a fit to DFT's volumes"}, "ground_state": {"method": "r²SCAN", "program": "our DFT code", "energy_above_hull_meV_per_atom": 0, "magnetic_order": "antiferromagnetic"}, "notes_on_the_results": {"notes": ["The basins leave out 4% of the cell, where the density is under 0.001 electrons per bohr³.", "The remaining notes are on the crystal's structure and ground state.", "Without a U, the gap in r²SCAN of a compound with moments on an open d shell can be several times too narrow."]}, "run_times": {"this_property": ["Our DFT code, r²SCAN single point with Bader charges (24 atoms, 128 k-points, spin-polarised): 2.7 min on 16 vCPUs (Intel Xeon)."]}}